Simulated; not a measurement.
{"formula": "Sr2Ni5Si4", "space_group": "C2/m", "property": "Bader charges", "method": {"name": "r²SCAN, with Bader's analysis of the density", "program": "our DFT code", "known_error": "In our tests on over 100 crystals, our DFT code's and VASP's mean charges of an element differed by 0.01 e in the median, and by about 0.3 e at most, in perchlorates, where our DFT code's match a calculation with all the electrons."}, "notes": ["Sites are numbered by element in the order of the structure's list, and are given only where an element's atoms differ by 0.05 e or more.", "A Bader charge is not an oxidation state: in a salt it's usually smaller, and in an alloy it also counts how the atoms share the space.", "Our own script averages the atoms' charges, and gives any maximum of the density on a bond between two like atoms of a non-metal or metalloid to those atoms.", "Electrons between the atoms, as in an electride, count as an atom's unless the density has a maximum there."], "structure": {"cell": {"a": 11.955, "b": 3.906, "c": 9.021, "beta": 118.57}, "sites": [["Sr", "4i", 0.3155, 0, 0.352], ["Ni", "2a", 0, 0, 0], ["Ni", "4i", 0.1659, 0, 0.92], ["Ni", "4i", 0.4632, 0, 0.7919], ["Si", "4i", 0.0305, 0, 0.3154], ["Si", "4i", 0.3627, 0, 0.9523]], "relaxed_in": "r²SCAN", "starting_structure": "a guess, made by putting other elements into a structure that a learned potential had relaxed, and scaling its cell"}, "values": {"mean_charges_e": {"Sr": 1.38, "Ni": -0.56, "Si": 0.01}, "charges_of_unlike_sites_e": {"Ni1": -0.12, "Ni2": -0.48, "Ni3": -0.86, "Si1": -0.26, "Si2": 0.28}, "mean_basin_volumes_Å3": {"Sr": 19.1, "Ni": 14.6, "Si": 18.4}}, "ground_state": {"method": "r²SCAN", "program": "our DFT code", "energy_above_hull_meV_per_atom": 13, "magnetic_order": "none"}, "run_times": {"this_property": ["Our DFT code, r²SCAN single point with Bader charges (11 atoms, 525 k-points): 20 s on 16 vCPUs (AMD EPYC)."]}}